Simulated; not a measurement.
{"series": "Light impurities in ordered TiAlN₂, at Al vacancies", "what_changes": "the guest", "about": "These values are gathered from the members' own records, and the series may have further members that aren't given here. A pair of members is compared in the methods that have both. The methods disagree on it if two put it in opposite orders, each by more than any stated margin, and it's otherwise too close to tell if one is within that margin. Signs are counted likewise. A percentage is null where the mean size is within the margin. Agreement between methods doesn't show that they're right.", "quantities": [{"quantity": "the static solution energy from the guest's element, with the removed atom going to its own pure element, in eV", "methods_and_checks": ["Calculated in VASP, in an ideal crystal, at r²SCAN's structures, which began from learned potentials' searches. The other methods are single points. We found no sound measurement for this sort of guest and host, so these values are unchecked."], "members": [{"member": "H", "note": "The guest's element is taken as H₂ gas. That vacancy isn't a plain one: when alone a host atom takes another element's site, and with the guest a host atom takes another element's site.", "r²SCAN": 1.35, "r²SCAN+rVV10": 1.44, "PBEsol": 1.61, "RPBE": 1.22}, {"member": "He", "note": "The guest's element is taken as He gas. That vacancy isn't a plain one: when alone a host atom takes another element's site, and with the guest a host atom takes another element's site.", "r²SCAN": 2.16, "r²SCAN+rVV10": 2.24, "PBEsol": 2.65, "RPBE": 2.17}, {"member": "B", "note": "The guest's element is taken as α-rhombohedral B. That vacancy isn't a plain one: when alone a host atom takes another element's site, and with the guest a host atom takes another element's site.", "r²SCAN": 2.67, "r²SCAN+rVV10": 2.74, "PBEsol": 2.52, "RPBE": 2.19}, {"member": "C", "note": "The guest's element is taken as diamond, which is not its standard state. That vacancy isn't a plain one: when alone a host atom takes another element's site, and with the guest a host atom leaves its site. The guest is hardly bound, or repelled, at the places tried near that vacancy, and one further off may bind it more.", "r²SCAN": 5.7, "r²SCAN+rVV10": 5.88, "PBEsol": 6.27, "RPBE": 5.2}, {"member": "O", "note": "The guest's element is taken as O₂ gas. That vacancy isn't a plain one: when alone a host atom takes another element's site, and with the guest a host atom leaves its site. The guest is hardly bound, or repelled, at the places tried near that vacancy, and one further off may bind it more.", "r²SCAN": 1.65, "r²SCAN+rVV10": 1.68, "PBEsol": 2.18, "RPBE": 1.79}, {"member": "F", "note": "The guest's element is taken as F₂ gas. That vacancy isn't a plain one: when alone a host atom takes another element's site, and with the guest a host atom takes another element's site.", "r²SCAN": 1.47, "r²SCAN+rVV10": 1.51, "PBEsol": 2.27, "RPBE": 1.74}, {"member": "P", "note": "The guest's element is taken as P₂ gas, which is not its standard state. That vacancy isn't a plain one: when alone a host atom takes another element's site, and with the guest a host atom takes another element's site. Its own record lists a doubt.", "r²SCAN": 4.03, "r²SCAN+rVV10": 3.86, "PBEsol": 3.13, "RPBE": 3.59}, {"member": "S", "note": "The guest's element is taken as S₂ gas, which is not its standard state. That vacancy isn't a plain one: when alone a host atom takes another element's site, and with the guest a host atom takes another element's site. Its own record lists a doubt.", "r²SCAN": 5.46, "r²SCAN+rVV10": 5.37, "PBEsol": 5.25, "RPBE": 5.1}, {"member": "Cl", "note": "The guest's element is taken as Cl₂ gas. That vacancy isn't a plain one: when alone a host atom takes another element's site, and with the guest a host atom takes another element's site. Its own record lists a doubt.", "r²SCAN": 6.87, "r²SCAN+rVV10": 6.77, "PBEsol": 6.86, "RPBE": 6.68}, {"member": "Ar", "note": "The guest's element is taken as Ar gas. That vacancy isn't a plain one: when alone a host atom takes another element's site, and with the guest a host atom takes another element's site. Its own record lists a doubt.", "r²SCAN": 9.81, "r²SCAN+rVV10": 9.72, "PBEsol": 9.79, "RPBE": 9.58}, {"member": "Br", "note": "The guest's element is taken as Br₂ gas, which is not its standard state. That vacancy isn't a plain one: when alone a host atom takes another element's site, and with the guest a host atom takes another element's site. Its own record lists a doubt.", "r²SCAN": 8.83, "r²SCAN+rVV10": 8.7, "PBEsol": 8.43, "RPBE": 8.37}, {"member": "I", "note": "The guest's element is taken as I₂ gas, which is not its standard state. That vacancy isn't a plain one: when alone a host atom takes another element's site, and with the guest a host atom takes another element's site. Its own record lists a doubt.", "r²SCAN": 11.52, "r²SCAN+rVV10": 11.3, "PBEsol": 10.42, "RPBE": 10.63}], "agreement": {"margin": 0.03, "all methods": {"on_each_member's_sign": {"agree": 12, "disagree": 0}, "on_each_pair's_order": {"agree": 64, "disagree": 2}}, "r²SCAN+rVV10 against r²SCAN": {"on_each_member's_sign": {"agree": 12, "disagree": 0}, "on_each_pair's_order": {"agree": 66, "disagree": 0}, "mean_difference": -0.0258, "mean_absolute_difference_as_percent_of_the_mean_size": 2.1, "mean_absolute_difference_in_changes_between_members_as_percent_of_their_mean_size": 3.5}, "PBEsol against r²SCAN": {"on_each_member's_sign": {"agree": 12, "disagree": 0}, "on_each_pair's_order": {"agree": 64, "disagree": 2}, "mean_difference": -0.0117, "mean_absolute_difference_as_percent_of_the_mean_size": 8.8, "mean_absolute_difference_in_changes_between_members_as_percent_of_their_mean_size": 16.7}, "RPBE against r²SCAN": {"on_each_member's_sign": {"agree": 12, "disagree": 0}, "on_each_pair's_order": {"agree": 65, "disagree": 0, "too_close_to_tell": 1}, "mean_difference": -0.272, "mean_absolute_difference_as_percent_of_the_mean_size": 6.7, "mean_absolute_difference_in_changes_between_members_as_percent_of_their_mean_size": 9.0}}}, {"quantity": "the static binding energy of an interstitial guest to the vacancy, positive where they attract, in eV", "methods_and_checks": ["Calculated in VASP, in an ideal crystal, at r²SCAN's structures, which began from learned potentials' searches. The other methods are single points. We found no sound measurement for this sort of guest and host, so these values are unchecked."], "members": [{"member": "H", "note": "That vacancy isn't a plain one: when alone a host atom takes another element's site, and with the guest a host atom takes another element's site.", "r²SCAN": 2.15, "r²SCAN+rVV10": 2.17, "PBEsol": 2.22, "RPBE": 2.06}, {"member": "He", "note": "That vacancy isn't a plain one: when alone a host atom takes another element's site, and with the guest a host atom takes another element's site.", "r²SCAN": 3.98, "r²SCAN+rVV10": 4.03, "PBEsol": 3.9, "RPBE": 3.78}, {"member": "B", "note": "That vacancy isn't a plain one: when alone a host atom takes another element's site, and with the guest a host atom takes another element's site.", "r²SCAN": 4.1, "r²SCAN+rVV10": 4.21, "PBEsol": 4.16, "RPBE": 3.66}, {"member": "C", "note": "That vacancy isn't a plain one: when alone a host atom takes another element's site, and with the guest a host atom leaves its site. The guest is hardly bound, or repelled, at the places tried near that vacancy, and one further off may bind it more.", "r²SCAN": -0.05, "r²SCAN+rVV10": -0.02, "PBEsol": 0.13, "RPBE": -0.06}, {"member": "O", "note": "That vacancy isn't a plain one: when alone a host atom takes another element's site, and with the guest a host atom leaves its site. The guest is hardly bound, or repelled, at the places tried near that vacancy, and one further off may bind it more.", "r²SCAN": -0.16, "r²SCAN+rVV10": -0.13, "PBEsol": -0.11, "RPBE": -0.23}, {"member": "F", "note": "That vacancy isn't a plain one: when alone a host atom takes another element's site, and with the guest a host atom takes another element's site.", "r²SCAN": 1.35, "r²SCAN+rVV10": 1.43, "PBEsol": 1.15, "RPBE": 0.98}, {"member": "P", "note": "That vacancy isn't a plain one: when alone a host atom takes another element's site, and with the guest a host atom takes another element's site. Its own record lists a doubt.", "r²SCAN": 3.61, "r²SCAN+rVV10": 3.82, "PBEsol": 4.67, "RPBE": 3.45}, {"member": "S", "note": "That vacancy isn't a plain one: when alone a host atom takes another element's site, and with the guest a host atom takes another element's site. Its own record lists a doubt.", "r²SCAN+rVV10": 1.21, "PBEsol": 1.43, "RPBE": 0.99}, {"member": "Cl", "note": "That vacancy isn't a plain one: when alone a host atom takes another element's site, and with the guest a host atom takes another element's site. Its own record lists a doubt.", "r²SCAN+rVV10": 1.73, "PBEsol": 1.71, "RPBE": 1.34}, {"member": "Ar", "note": "That vacancy isn't a plain one: when alone a host atom takes another element's site, and with the guest a host atom takes another element's site. Its own record lists a doubt.", "r²SCAN": 5.4, "r²SCAN+rVV10": 5.52, "PBEsol": 4.99, "RPBE": 4.84}, {"member": "Br", "note": "That vacancy isn't a plain one: when alone a host atom takes another element's site, and with the guest a host atom takes another element's site. Its own record lists a doubt.", "r²SCAN+rVV10": 2.28, "PBEsol": 2.42, "RPBE": 1.92}, {"member": "I", "note": "That vacancy isn't a plain one: when alone a host atom takes another element's site, and with the guest a host atom takes another element's site. Its own record lists a doubt.", "r²SCAN+rVV10": 4.23, "PBEsol": 4.59, "RPBE": 3.68}]}]}